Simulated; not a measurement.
{"property": "how strain changes a point defect's energies", "host": "α-quartz", "formula": "SiO2", "defect": "Ga on a site of Si paired with an interstitial Na", "symbol": "Ga_Si–Na_i", "method": "Plane-wave PAW DFT, in a supercell of 144 sites with one k-point away from Γ, Gaussian smearing of 0.01 eV and no symmetry, at 0 K and without vibrations, dispersion or spin–orbit coupling. Each charge starts from its own lowest site, structure and spin, which a search of many sites, rebonded shapes and random moves had found in r²SCAN and HSE06, without strain and with an older build. HSE06 relaxed the atoms to 0.005 eV/Å without strain, and to 0.01 at each strain of the series. DD-r²SCAN and r²SCAN each moved the atoms again, without strain. Each method has its own lattice and elastic constants, and its cutoff's middle is 510 eV in HSE06, 570 eV in DD-r²SCAN and 570 eV in r²SCAN. DD-r²SCAN is a dielectric-dependent global hybrid on r²SCAN, whose 41.7% of exact exchange is the inverse of r²SCAN's optical permittivity. G₀W₀ gives only the slope of the host's gap, on r²SCAN's orbitals and lattice and among 4×4×2 k-points, and warned that its gap or screening isn't converged. Each relaxed cell was searched for lower electronic states, with an open shell's net spin held. A strained one starts from the unstrained structure and magnetic order, so another form may come lower under strain. Dipoles come from the stress less the perfect supercell's, averaged over the defect's own symmetry. Charged formation energies have Kumagai and Oba's correction, with r²SCAN's static permittivity and its slope in the strain. Their dipoles take the band edge's own slope, in place of the program's estimated offset.", "known_error": "Against measurements, and as a share of their mean size, HSE06 missed the volumes of 12 dopants in Si, Ge, GaAs and diamond by 20% on average, the pressure shifts of 16 levels in Si, Ge, GaAs and InP by 19%, and the traceless dipoles of 6 defects in Si and diamond by 26%, with every clear sign right. Most of those levels' shifts are largely the band's own. No other host was checked, and so no oxide or nitride.", "definitions": "Strain and stress are positive in tension. The conventional cell's a lies along x and its b in the plane of x and y, and tensors are listed as xx, yy, zz, yz, xz and xy. The elastic dipole is minus the formation energy's slope in the strain, with the atoms' chemical potentials fixed. The relaxation volume is that energy's slope in the pressure, where 1 Å³ is 6.24 meV/GPa. It's the crystal's change of volume at a fixed number of sites. An atom's listed neighbours are only its nearest, and may leave out bonds that are over about a tenth longer. A charged defect's values depend on where its electrons go, and have the Fermi level tied to the valence band's top unless they name the conduction band. Where a strain splits either edge, dipoles and slopes take its mean, while the series takes the highest valence state and the lowest conduction one. Under biaxial strain the crystal is a film on the named plane with a free face, and under uniaxial stress a bar along the named direction with free sides, both by linear elasticity. Slopes are for the printed orientation under each equivalent plane or direction. The series takes at each sign the one that lowers the energy most, as if the defect could turn. Each charge is oriented and turned by itself, so the difference of two charges' printed slopes needn't be a level's. The values hold only for the printed form and its copies under the host's symmetry. Any form on an unlike site or along an unlike bond wasn't strained, though it can lie close in energy and have slopes of the other sign.", "notes": ["In this host relaxation volumes, and the slopes that follow from them, can depend on the supercell's size. In r²SCAN a larger supercell changed 5 of 14 tested states' relaxation volumes in this host by 12 to 26%.", "A charged state's volume from the pressure series' energies is rough in this host. A level that involves a strongly relaxed state can depend on the cell. ", "By the search it can also take the charge -2, at which it wasn't strained.", "All the methods share a supercell and k-point that needn't have the host's symmetry. Where an unpaired electron has nearly equal orbitals to choose from, that can pick one or turn the dipole.", "At a biaxial strain of +2% in HSE06, the charge +1 may have changed its form, as an atom moved 0.40 Å and its spin moved."], "host_crystal": {"space_group": "P3_221", "a_b_c_Å": {"HSE06": [4.982, 4.982, 5.467], "DD-r²SCAN": [4.904, 4.904, 5.392], "r²SCAN": [4.919, 4.919, 5.416]}, "volume_per_atom_Å3": {"HSE06": 13.06, "DD-r²SCAN": 12.48, "r²SCAN": 12.61}, "bulk_modulus_GPa": {"HSE06": 32, "DD-r²SCAN": 36, "r²SCAN": 38}, "elastic_constants_in_HSE06_GPa": {"C11": 87, "C12": -3, "C13": 7, "C14": 20, "C24": -20, "C33": 94, "C44": 55, "C56": 20, "C66": 45}, "band_gap_eV": {"HSE06": 7.7, "DD-r²SCAN": 10.63, "r²SCAN": 6.61}, "gap_under_pressure_meV_per_GPa": {"HSE06": 105.0, "DD-r²SCAN": 129.0, "r²SCAN": 93.1, "G₀W₀": 77.2}, "dipole_to_add_per_unit_charge_for_the_conduction_band_in_HSE06_eV": [3.5, 3.5, 3.0, 0.0, 0.0, 0.0]}, "states": [{"charge": 1, "net_spin_μB": 1, "structure_in_HSE06": {"point_group_within_0.04_Å": "1", "in_words": "One Na lies between the sites, with 6 O at 2.20 to 2.54 Å and 4 Si at 2.85 to 2.94 Å. One Ga has 3 O at 1.75 to 1.79 Å and 1 O at 1.97 Å, and lies 0.24 Å from a site of Si, which in the perfect crystal has 4 neighbours at a mean 1.61 Å. One O has 2 Si at 1.62 to 1.64 Å and 1 Na at 2.23 Å, and lies 0.46 Å from a site of O, which in the perfect crystal has 2 neighbours at a mean 1.61 Å. The host's other largest moves are O by 0.38 Å, Si by 0.36 Å, O by 0.36 Å and O by 0.34 Å. The largest moments, in μB, are 0.76 on O.", "nearest_atoms_Å": ["O -0.87 1.29 -1.18", "Na 1.02 0.19 -0.70", "Ga -0.20 -1.58 1.82", "Si -0.17 2.58 -1.86", "Si -1.73 0.53 -0.01", "O -1.09 -2.21 3.19", "O 0.41 -2.65 0.53", "O -0.59 -0.05 0.97", "O 1.61 -1.22 2.52", "O 2.96 -0.86 -0.69", "O 2.69 1.33 0.69", "O 1.42 -1.33 -2.69", "O 1.28 2.07 -2.38", "O -2.68 1.57 0.75", "Si 3.81 0.30 0.09", "Si 2.65 -1.98 -1.84"]}, "Bader_charges_and_volumes_in_HSE06": "Na +0.89 e and 8.2 Å³; Ga +2.06 e and 9.0 Å³; O -1.68 e and 16.1 Å³; the perfect host's O -1.68 e and 18.2 Å³; the perfect host's Si +3.35 e and 2.7 Å³", "elastic_dipole_eV": {"HSE06": [6.8, 2.9, 2.6, -1.7, -2.8, -4.8], "DD-r²SCAN": [7.2, 2.8, 3.9, -1.6, -2.7, -4.4], "r²SCAN": [8.5, 3.4, 3.3, -2.1, -2.4, -4.4]}, "relaxation_volume_Å3": {"HSE06": 21.1, "DD-r²SCAN": 20.8, "r²SCAN": 22.0}, "relaxation_volume_with_the_Fermi_level_at_the_conduction_band_Å3": {"HSE06": 37.9, "DD-r²SCAN": 41.5, "r²SCAN": 36.9}, "slopes_of_the_formation_energy": {"meV_per_%_of_biaxial_strain": {"(0 0 1)": {"HSE06": -94, "DD-r²SCAN": -93, "r²SCAN": -111}}, "meV_per_%_of_strain_under_uniaxial_stress": {"[1 0 0]": {"HSE06": -71, "DD-r²SCAN": -72, "r²SCAN": -83}, "[1 1 0]": {"HSE06": 2, "DD-r²SCAN": 10, "r²SCAN": 9}, "[0 1 0]": {"HSE06": -65, "DD-r²SCAN": -57, "r²SCAN": -65}}}}, {"charge": 0, "net_spin_μB": 0, "structure_in_HSE06": {"point_group_within_0.1_Å": "1", "in_words": "One Ga has 4 O at 1.77 to 1.85 Å, and lies 0.40 Å from a site of Si, which in the perfect crystal has 4 neighbours at a mean 1.61 Å. One Na lies between the sites, with 4 O at 2.16 to 2.35 Å, 3 Si at 2.86 to 3.01 Å and 1 Ga at 2.90 Å. The host's other largest moves are O by 0.49 Å, O by 0.47 Å, O by 0.43 Å and O by 0.34 Å.", "nearest_atoms_Å": ["Ga 0.65 1.28 -0.29", "Na -0.70 -1.24 0.23", "O 0.09 2.75 -1.12", "O 2.27 1.46 0.42", "O 0.58 -0.24 -1.33", "O -0.56 0.78 1.01", "O -0.70 -3.43 0.42", "O -2.49 -2.19 -0.95", "Si -2.14 -3.65 -0.32", "Si -2.01 0.90 1.65", "Si 0.45 -3.68 1.55", "O -0.33 3.73 -3.50"]}, "Bader_charges_and_volumes_in_HSE06": "Ga +2.07 e and 8.4 Å³; Na +0.88 e and 8.2 Å³", "elastic_dipole_eV": {"HSE06": [5.9, 7.1, 2.4, 0.6, -0.7, -2.8], "DD-r²SCAN": [6.2, 8.2, 2.8, 0.9, -0.8, -2.8], "r²SCAN": [5.9, 8.7, 3.2, 1.1, -0.8, -2.5]}, "relaxation_volume_Å3": {"HSE06": 26.6, "DD-r²SCAN": 26.6, "r²SCAN": 25.9}, "slopes_of_the_formation_energy": {"meV_per_%_of_biaxial_strain": {"(0 0 1)": {"HSE06": -126, "DD-r²SCAN": -140, "r²SCAN": -139}}, "meV_per_%_of_strain_under_uniaxial_stress": {"[1 0 0]": {"HSE06": -52, "DD-r²SCAN": -44, "r²SCAN": -38}, "[1 1 0]": {"HSE06": -41, "DD-r²SCAN": -42, "r²SCAN": -45}, "[0 1 0]": {"HSE06": -88, "DD-r²SCAN": -92, "r²SCAN": -90}}}}], "levels": [{"transition": "(+1/0)", "notes": ["In r²SCAN it lies outside the gap."], "above_the_valence_band_eV": {"HSE06": 0.48, "DD-r²SCAN": 2.25, "r²SCAN": -0.08}, "growth_of_its_distance_from_the_valence_band_meV_per_GPa": {"HSE06": 34, "DD-r²SCAN": 36, "r²SCAN": 25}, "growth_of_its_distance_from_the_conduction_band_meV_per_GPa": {"HSE06": 71, "DD-r²SCAN": 93, "r²SCAN": 68}}], "agreement_of_the_methods": "Each of the defect's volumes and slopes has 3 methods. Of the 13 that aren't close to zero, they agree on every sign, and their range is a median 12% of the largest size. They agree on the order of the charges' volumes.", "series_in_HSE06": {"hydrostatic_pressure": {"volume_change_%": [-1.5, 0.0, 1.5], "pressure_GPa": [0.52, 0.0, -0.45], "band_gap_eV": [7.754, 7.702, 7.649], "charge_+1": {"change_in_formation_energy_meV": [65, 0, -56], "the_same_at_the_conduction_band_meV": [116, 0, -110], "mean_distance_from_Na_to_its_4_nearest_O_Å": [2.303, 2.306, 2.309], "mean_distance_from_Ga_to_its_3_nearest_O_Å": [1.777, 1.777, 1.777]}, "charge_0": {"change_in_formation_energy_meV": [83, 0, -76], "mean_distance_from_Ga_to_its_4_nearest_O_Å": [1.811, 1.811, 1.812], "mean_distance_from_Na_to_its_4_nearest_O_Å": [2.236, 2.241, 2.243]}, "(+1/0)_above_the_valence_band_eV": [0.502, 0.484, 0.464]}, "biaxial_strain_on_(0 0 1)": {"strain_%": [-2.0, -1.0, 0.0, 1.0, 2.0], "stress_GPa": [-1.82, -0.88, 0.0, 0.78, 1.53], "volume_change_per_unit_strain": 1.85, "band_gap_eV": [7.834, 7.768, 7.702, 7.633, 7.55], "rise_of_the_valence_top_beyond_its_mean_slope_meV": [-1, -1, 0, 4, 21], "charge_+1": {"change_in_formation_energy_meV": [183, 92, 0, -89, -173], "the_same_at_the_conduction_band_meV": [315, 158, 0, -159, -326], "mean_distance_from_Na_to_its_4_nearest_O_Å": [2.31, 2.305, 2.306, 2.309, 2.298], "mean_distance_from_Ga_to_its_3_nearest_O_Å": [1.778, 1.777, 1.777, 1.777, 1.809]}, "charge_0": {"change_in_formation_energy_meV": [268, 130, 0, -122, -231], "mean_distance_from_Ga_to_its_4_nearest_O_Å": [1.809, 1.81, 1.811, 1.813, 1.813], "mean_distance_from_Na_to_its_4_nearest_O_Å": [2.226, 2.233, 2.241, 2.246, 2.253]}, "(+1/0)_above_the_valence_band_eV": [0.568, 0.522, 0.484, 0.451, 0.426]}, "uniaxial_stress_along_[1 0 0]_unless_another_is_named": {"strain_%": [-1.0, 0.0, 1.0], "stress_GPa": [-0.8, 0.0, 0.8], "volume_change_per_unit_strain": 0.89, "band_gap_eV": [7.733, 7.702, 7.657], "rise_of_the_valence_top_beyond_its_mean_slope_meV": [0, 0, 13], "charge_+1": {"direction": ["[1 1 0]", null, "[1 0 0]"], "change_in_formation_energy_meV": [-2, 0, -57], "the_same_at_the_conduction_band_meV": [29, 0, -102], "mean_distance_from_Na_to_its_4_nearest_O_Å": [2.306, 2.306, 2.306], "mean_distance_from_Ga_to_its_3_nearest_O_Å": [1.777, 1.777, 1.777]}, "charge_0": {"direction": ["[1 1 0]", null, "[0 1 0]"], "change_in_formation_energy_meV": [44, 0, -89], "mean_distance_from_Ga_to_its_4_nearest_O_Å": [1.812, 1.811, 1.813], "mean_distance_from_Na_to_its_4_nearest_O_Å": [2.24, 2.241, 2.256]}, "(+1/0)_above_the_valence_band_eV": [0.529, 0.484, 0.452]}}, "run_times": ["HSE06 relaxation and search for lower states of the perfect supercell, in the DFT code (144 atoms): 24 s on one H200.", "HSE06 relaxation and search for lower states, in the DFT code, 2 runs (145 atoms): 32 to 65 s each on one H100.", "HSE06 relaxations and searches for lower states under strain of the perfect supercell, in the DFT code, 2 runs (144 atoms): 36 to 37 s each on one H100.", "HSE06 relaxations and searches for lower states under strain of the perfect supercell, in the DFT code, 3 runs (144 atoms): 38 to 68 s each on one H200.", "HSE06 relaxations and searches for lower states under strain, in the DFT code, 2 runs (145 atoms): 157 to 208 s each on one H100.", "DD-r²SCAN relaxation and search for lower states of the perfect supercell, in the DFT code (144 atoms): 47 s on one H200.", "DD-r²SCAN relaxation and search for lower states, in the DFT code, 2 runs (145 atoms): 45 to 57 s each on one H100.", "r²SCAN relaxation and search for lower states of the perfect supercell, in the DFT code (144 atoms): 97 s on 8 vCPUs (AMD EPYC).", "r²SCAN relaxation and search for lower states, in the DFT code, 2 runs (145 atoms): 134 to 330 s each on 8 vCPUs (AMD EPYC 9755)."]}